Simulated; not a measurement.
{"formula": "Ra2MgSb2", "space_group": "Ibam", "property": "Bader charges", "method": {"name": "r²SCAN+rVV10, with Bader's analysis of the density", "program": "our DFT code", "known_error": "In our tests on over 100 crystals, our DFT code's and VASP's mean charges of an element differed by 0.01 e in the median, and by about 0.3 e at most, in perchlorates, where our DFT code's match a calculation with all the electrons."}, "notes": ["A Bader charge is not an oxidation state: in a salt it's usually smaller, and in an alloy it also counts how the atoms share the space.", "Our own script averages the atoms' charges, and gives any maximum of the density on a bond between two like atoms of a non-metal or metalloid to those atoms.", "The values leave out spin–orbit coupling.", "The remaining notes are on the crystal's structure and ground state.", "Nearly all the compounds of Ra from which the hull is built are copies of like elements' compounds, so a missing competing phase is likelier than usual.", "Without spin–orbit coupling, a narrow gap in r²SCAN+rVV10 of a compound of Sb, Te, Hg or Tl can be too wide as well as too narrow."], "structure": {"cell": {"a": 7.582, "b": 14.663, "c": 7.174}, "sites": [["Ra", "8j", 0.1871, 0.3584, 0], ["Mg", "4a", 0, 0, 0.25], ["Sb", "8j", 0.2083, 0.1106, 0]], "relaxed_in": "r²SCAN+rVV10", "starting_structure": "a guess, made by putting other elements into another crystal's structure, with its cell estimated from like compounds, by learned potentials and a fit to DFT's volumes"}, "values": {"mean_charges_e": {"Ra": 1.33, "Mg": 1.51, "Sb": -2.08}, "mean_basin_volumes_Å3": {"Ra": 36.6, "Mg": 7.7, "Sb": 59.3}}, "ground_state": {"method": "r²SCAN+rVV10", "program": "our DFT code", "energy_above_hull_meV_per_atom": 0, "magnetic_order": "none"}, "run_times": {"this_property": ["Our DFT code, r²SCAN+rVV10 single point with Bader charges (10 atoms, 96 k-points): 53 s on 4 vCPUs (Intel Xeon)."]}}